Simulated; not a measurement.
{"series": "Mo clusters on monolayer 1T-SnS₂", "what_changes": "the number of atoms", "about": "These values are gathered from the members' own records, and the series may have further members that aren't given here. A pair of members is compared in the methods that have both. The methods disagree on it if two put it in opposite orders, each by more than any stated margin, and it's otherwise too close to tell if one is within that margin. Signs are counted likewise. A percentage is null where the mean size is within the margin. Agreement between methods doesn't show that they're right.", "quantities": [{"quantity": "heaped less flat, for the whole cluster (positive if flat is lower), in eV", "methods_and_checks": ["Slab DFT in our DFT code, on the lowest flat and heaped clusters that a search with learned potentials and DFT found. Each semilocal method relaxed those, and any hybrid's or VASP's values are single points. A positive binding is a gain. One that breaks or much stretches a bond of the slab counts as reacted, and is used only where no other was found, or where most clusters react. A cluster is heaped if an atom sits on top of others, or stands over 1.2 Å above one and clearly further from the slab, so an upright one counts. Any other is called flat, and can be tilted, puckered or even three-dimensional. Either may be a saddle. This method missed our own marks against measurements. In r²SCAN+rVV10, dimers' binding on metals had a median error of 47% (0.09 eV; always guessing the measured median gives 34%), too strong in 6 of 14, with the right sign in 10 of 11 changes over 0.1 eV. Lone atoms' binding, nearly all on metals, had a median error of 26% (0.53 eV; always guessing the measured median gives 15%), too strong in 21 of 26, with the right sign in 48 of 62 changes over 0.1 eV. Whether the flat cluster of six is the lower gave the observed wetting in 50 of 59 pairs, and wrongly said 'wets' in 9 and 'does not wet' in 0, while guessing that metals alone are wetted gets 50. No nitride, silica or passivated face was among these. The search can miss a form's lowest cluster, and the slab, its mesh or a sheet's cell can be too small. A search of twice the effort from another seed, on 25 random pairs whose surface mostly stays intact, ended over 0.1 eV lower for 8 of 129 structures and as much higher for 1 (by at most 1.2 eV, or 11% of that one's binding against free atoms). It found 6 forms that the first hadn't, and missed 3. With a denser mesh (and a metal one layer thicker) or a wider sheet, the binding per atom of 12 clusters of four against free atoms moved by at most 0.09 eV (2%). Heaped less flat moved by at most 0.11 eV (10% of its mean size), but for one case whose new search missed the lowest heap, by 2.0 eV."], "members": [{"member": "4 atoms", "note": "Its flat form's atoms differ in height by 1.0 Å, so that form isn't a level layer. A reacted structure lies 5.0 eV lower in r²SCAN+rVV10. Its own record lists doubts.", "r²SCAN+rVV10": -1.39, "HSE06+D3(BJ)": -0.94}, {"member": "6 atoms", "note": "Its flat form's atoms differ in height by 1.5 Å, so that form isn't a level layer. A reacted structure lies 8.2 eV lower in r²SCAN+rVV10. Its own record lists doubts.", "r²SCAN+rVV10": -1.98, "PBEsol": -1.81, "HSE06+D3(BJ)": -1.77}], "agreement": {"margin": 0.05, "all methods": {"on_each_member's_sign": {"agree": 2, "disagree": 0}, "on_each_pair's_order": {"agree": 1, "disagree": 0}}, "HSE06+D3(BJ) against r²SCAN+rVV10": {"on_each_member's_sign": {"agree": 2, "disagree": 0}, "on_each_pair's_order": {"agree": 1, "disagree": 0}, "mean_difference": 0.33, "mean_absolute_difference_as_percent_of_the_mean_size": 19.6, "mean_absolute_difference_in_changes_between_members_as_percent_of_their_mean_size": 40.7}}}, {"quantity": "energy per atom over the bulk metal, in eV", "methods_and_checks": ["Slab DFT in our DFT code, on the lowest flat and heaped clusters that a search with learned potentials and DFT found. Each semilocal method relaxed those, and any hybrid's or VASP's values are single points. A positive binding is a gain. One that breaks or much stretches a bond of the slab counts as reacted, and is used only where no other was found, or where most clusters react. A cluster is heaped if an atom sits on top of others, or stands over 1.2 Å above one and clearly further from the slab, so an upright one counts. Any other is called flat, and can be tilted, puckered or even three-dimensional. Either may be a saddle. This method missed our own marks against measurements. In r²SCAN+rVV10, dimers' binding on metals had a median error of 47% (0.09 eV; always guessing the measured median gives 34%), too strong in 6 of 14, with the right sign in 10 of 11 changes over 0.1 eV. Lone atoms' binding, nearly all on metals, had a median error of 26% (0.53 eV; always guessing the measured median gives 15%), too strong in 21 of 26, with the right sign in 48 of 62 changes over 0.1 eV. Whether the flat cluster of six is the lower gave the observed wetting in 50 of 59 pairs, and wrongly said 'wets' in 9 and 'does not wet' in 0, while guessing that metals alone are wetted gets 50. No nitride, silica or passivated face was among these. The search can miss a form's lowest cluster, and the slab, its mesh or a sheet's cell can be too small. A search of twice the effort from another seed, on 25 random pairs whose surface mostly stays intact, ended over 0.1 eV lower for 8 of 129 structures and as much higher for 1 (by at most 1.2 eV, or 11% of that one's binding against free atoms). It found 6 forms that the first hadn't, and missed 3. With a denser mesh (and a metal one layer thicker) or a wider sheet, the binding per atom of 12 clusters of four against free atoms moved by at most 0.09 eV (2%). Heaped less flat moved by at most 0.11 eV (10% of its mean size), but for one case whose new search missed the lowest heap, by 2.0 eV."], "members": [{"member": "4 atoms", "note": "Its flat form's atoms differ in height by 1.0 Å, so that form isn't a level layer. A reacted structure lies 5.0 eV lower in r²SCAN+rVV10. Its own record lists doubts.", "r²SCAN+rVV10": 2.06, "PBEsol": 1.75, "rev-vdW-DF2": 1.62}, {"member": "6 atoms", "note": "Its flat form's atoms differ in height by 1.5 Å, so that form isn't a level layer. A reacted structure lies 8.2 eV lower in r²SCAN+rVV10. Its own record lists doubts.", "r²SCAN+rVV10": 2.02, "PBEsol": 1.77, "rev-vdW-DF2": 1.69}], "agreement": {"margin": 0.04, "all methods": {"on_each_member's_sign": {"agree": 2, "disagree": 0}, "on_each_pair's_order": {"agree": 0, "disagree": 0, "too_close_to_tell": 1}}, "PBEsol against r²SCAN+rVV10": {"on_each_member's_sign": {"agree": 2, "disagree": 0}, "on_each_pair's_order": {"agree": 0, "disagree": 0, "too_close_to_tell": 1}, "mean_difference": -0.28, "mean_absolute_difference_as_percent_of_the_mean_size": 13.7, "mean_absolute_difference_in_changes_between_members_as_percent_of_their_mean_size": 150.0}, "rev-vdW-DF2 against r²SCAN+rVV10": {"on_each_member's_sign": {"agree": 2, "disagree": 0}, "on_each_pair's_order": {"agree": 0, "disagree": 0, "too_close_to_tell": 1}, "mean_difference": -0.385, "mean_absolute_difference_as_percent_of_the_mean_size": 18.9, "mean_absolute_difference_in_changes_between_members_as_percent_of_their_mean_size": 275.0}}}]}